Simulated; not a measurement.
{"subject": "Diffusion of B as an interstitial along the (011) twin boundary of NiSi (MnP type)", "series": ["Interstitials diffusing along the (011) twin boundary of NiSi (MnP type), in which the moving element changes", "Diffusion of B as an interstitial along grain boundaries of NiSi (MnP type), in which the boundary changes"], "method": "Plane-wave PAW r²SCAN, at a cutoff of 480 eV, with no spin–orbit coupling, zero-point energy, tunnelling or entropy. The periodic cell has 160 sites and one defect, 8.3 Å from its images. Its size is fixed, as are the atoms at its second boundary, 14.4 Å away. The perfect crystal's cell has 96 sites, and meshes that are about as dense. A learned potential proposed the defect's forms and the hops between them, some of several atoms at once, within about 4.5 Å of the boundary. An optimiser of ours then relaxed on r²SCAN's forces the forms that might be lowest, and the forms and saddles of the lowest routes, aiming at 0.03 eV/Å, on 6 k-points and with a Gaussian smearing of 0.25 eV. Those runs had no spin. Hops in which atoms pass from site to site in a ring round the cell, or that take an antisite about half its width from the rest of the defect, were left out. Each relaxed hop was traced from end to end, in steps that move no atom by more than about 1 Å, so a short one may have no points but its ends and its top. No frequencies were calculated. Each energy is a single point on 31 k-points, with a search for lower electronic states, extrapolated from a smearing of 0.15 eV. There the program solves a few k-points and interpolates to the rest, and the search's trials take a coarser mesh. The other methods are such single points on r²SCAN's deciding structures, on 31 k-points, scaled to their own volume of NiSi: PBEsol (360 eV, lengths × 0.9978) and RPBE (360 eV, lengths × 1.0162). Lengths, charges and moments are r²SCAN's. A route is a chain of hops that carries B on without end, at least partly along the named direction, and its migration barrier is its highest point over that defect's lowest form. Each migration barrier counts from the lowest state in its own cell, so where the boundary binds the mover it can have a higher one than the crystal and still carry more.", "known_errors": "In random cases without a gap, a second search, twice as hard and on another potential, changed the easiest direction's value by 0.03 eV on average (2% of the mean value), and by over 0.1 eV in 4 of 32, and the other direction's by 0.02 eV on average (1% of the mean value), and by over 0.1 eV in 3 of 32. In tests, mostly of metals' grain boundaries, a new search in a cell of about twice the area changed the easiest direction's value by 0.15 eV on average (8% of the mean value), and by over 0.1 eV in 7 of 12, and the other direction's by 0.13 eV on average (6% of the mean value), and by over 0.1 eV in 3 of 11. One ordered boundary or interface at 0 K isn't a real one, which is more disordered and has many routes.", "lab_check": "Too few measurements could be compared to pass or fail our migration barriers in conducting compounds. The mean error of r²SCAN was 1.56 eV for 3 loosely measured activation energies of guests in films of TiN (205% of their size, with all of ours too high). Such measurements disagree widely, and a film may have open gaps between its grains.", "clean_boundary": {"method": "r²SCAN", "crystal": "MnP type", "disorientation_deg": 62.13, "energy_J_m2": 0.279, "excess_volume_A": 0.04, "work_of_separation_J_m2": 3.16, "roomiest_hole_radius_A": 1.95, "roomiest_hole_radius_in_the_bulk_A": 1.93, "repeat_in_coincidence_cells": 1, "found_by": "A search of 854 trials on interatomic potentials, ranked by the learned PET-MAD, varied the grains' slide, the boundary's number of atoms and its repeat, at the crystal's composition. r²SCAN relaxed the lowest candidates, and this is the lowest of those that ended soundly, or the simplest that ties with it."}, "in_the_perfect_crystal": [{"defect": "B as an interstitial", "searched": {"PET-MAD": {"starts": 37, "forms": 5, "paths": 45}, "r²SCAN": {"forms": 3, "paths": 3, "further_tops_looked_at": 3}}, "forms": [{"form": "A", "B": {"neighbours_A": {"Si": [2.1, 2.1, 2.13, 2.15], "Ni": [2.1, 2.22, 2.23, 2.27, 2.27, 2.43]}, "next_atom_beyond_those_A": 3.23, "Voronoi_volume_A3": 7.9, "Bader_charge_e": -1.09}, "over_the_lowest_form_eV": {"r²SCAN": 0.0}}, {"form": "B", "B": {"neighbours_A": {"Ni": [1.89, 1.91, 1.97], "Si": [1.98, 2.02, 2.24]}, "next_atom_beyond_those_A": 2.57, "Voronoi_volume_A3": 8.4, "Bader_charge_e": -1.25}, "over_the_lowest_form_eV": {"r²SCAN": 0.42}}], "main_hops": [{"hop": 1, "between_forms": ["B", "A"], "atoms_that_move_A": [["B", 1.29]], "B_at_the_top": {"neighbours_A": {"Ni": [1.92, 1.96, 1.98], "Si": [1.96, 2.21, 2.27, 2.31]}, "next_atom_beyond_those_A": 2.65, "Voronoi_volume_A3": 8.2, "Bader_charge_e": -1.01}, "top_over_its_two_ends_eV": {"r²SCAN": [0.06, 0.48]}, "top_over_the_lowest_form_eV": {"r²SCAN": 0.48}}, {"hop": 2, "between_forms": ["A", "B"], "atoms_that_move_A": [["B", 2.13]], "B_at_the_top": {"neighbours_A": {"Si": [1.89, 1.96, 2.32], "Ni": [1.9, 2.05, 2.21]}, "next_atom_beyond_those_A": 2.52, "Voronoi_volume_A3": 8.7, "Bader_charge_e": -1.38}, "top_over_its_two_ends_eV": {"r²SCAN": [0.95, 0.53]}, "top_over_the_lowest_form_eV": {"r²SCAN": 0.95}}], "lowest_route_in_any_direction": {"hops_in_a_repeat": 4, "repeat_A": 5.11, "highest_hop": 2, "migration_barrier_eV": {"r²SCAN": 0.95, "PBEsol": 1.0, "RPBE": 0.79}}}], "at_the_boundary": [{"defect": "B as an interstitial", "searched": {"PET-MAD": {"starts": 78, "forms": 11, "paths": 178}, "r²SCAN": {"forms": 5, "paths": 5, "further_tops_looked_at": 1}}, "forms": [{"form": "A", "B": {"height_A": 1.38, "neighbours_A": {"Ni": [1.91, 2.0, 2.08], "Si": [2.0, 2.05, 2.19]}, "next_atom_beyond_those_A": 2.78, "Voronoi_volume_A3": 9.5, "Bader_charge_e": -1.09}, "over_the_lowest_form_eV": {"r²SCAN": 0.0}}, {"form": "B", "B": {"height_A": 1.12, "neighbours_A": {"Ni": [1.93, 1.95, 1.96], "Si": [1.99, 2.1, 2.16]}, "next_atom_beyond_those_A": 2.62, "Voronoi_volume_A3": 8.7, "Bader_charge_e": -1.11}, "over_the_lowest_form_eV": {"r²SCAN": 0.18}}, {"form": "C", "B": {"height_A": 1.96, "neighbours_A": {"Si": [2.07, 2.08, 2.2, 2.23], "Ni": [2.12, 2.14, 2.15, 2.28, 2.37, 2.43]}, "next_atom_beyond_those_A": 3.24, "Voronoi_volume_A3": 8.0, "Bader_charge_e": -1.03}, "over_the_lowest_form_eV": {"r²SCAN": 0.23}}, {"form": "D", "B": {"height_A": 0.98, "neighbours_A": {"Si": [2.1, 2.12, 2.13, 2.17], "Ni": [2.11, 2.19, 2.2, 2.24, 2.31, 2.45]}, "next_atom_beyond_those_A": 3.25, "Voronoi_volume_A3": 7.9, "Bader_charge_e": -1.04}, "over_the_lowest_form_eV": {"r²SCAN": 0.29}}], "main_hops": [{"hop": 1, "between_forms": ["A", "C"], "atoms_that_move_A": [["B", 1.73]], "B_at_the_top": {"height_A": 1.69, "neighbours_A": {"Si": [1.98, 2.08, 2.34], "Ni": [2.04, 2.05, 2.12, 2.19, 2.42]}, "next_atom_beyond_those_A": 2.6, "Voronoi_volume_A3": 8.2, "Bader_charge_e": -1.05}, "top_over_its_two_ends_eV": {"r²SCAN": [0.32, 0.08]}, "top_over_the_lowest_form_eV": {"r²SCAN": 0.32}}, {"hop": 2, "between_forms": ["A", "B"], "atoms_that_move_A": [["B", 1.43]], "B_at_the_top": {"height_A": 1.05, "neighbours_A": {"Ni": [1.84, 1.96], "Si": [2.01, 2.12]}, "next_atom_beyond_those_A": 2.39, "Voronoi_volume_A3": 9.6, "Bader_charge_e": -0.74}, "top_over_its_two_ends_eV": {"r²SCAN": [0.41, 0.24]}, "top_over_the_lowest_form_eV": {"r²SCAN": 0.41}}, {"hop": 3, "between_forms": ["A", "D"], "atoms_that_move_A": [["B", 1.88]], "B_at_the_top": {"height_A": 1.02, "neighbours_A": {"Si": [1.96, 2.0, 2.26], "Ni": [2.0, 2.01, 2.08]}, "next_atom_beyond_those_A": 2.55, "Voronoi_volume_A3": 9.0, "Bader_charge_e": -1.23}, "top_over_its_two_ends_eV": {"r²SCAN": [0.55, 0.26]}, "top_over_the_lowest_form_eV": {"r²SCAN": 0.55}}, {"hop": 4, "between_forms": ["B", "D"], "atoms_that_move_A": [["B", 1.37]], "B_at_the_top": {"height_A": 0.95, "neighbours_A": {"Si": [2.03, 2.17, 2.24, 2.44], "Ni": [2.05, 2.06, 2.12, 2.32]}, "next_atom_beyond_those_A": 2.66, "Voronoi_volume_A3": 8.6, "Bader_charge_e": -0.79}, "top_over_its_two_ends_eV": {"r²SCAN": [0.38, 0.27]}, "top_over_the_lowest_form_eV": {"r²SCAN": 0.56}}, {"hop": 5, "between_forms": ["B", "C"], "atoms_that_move_A": [["B", 2.37]], "B_at_the_top": {"height_A": 1.8, "neighbours_A": {"Ni": [1.88, 2.01, 2.14], "Si": [1.92, 2.0, 2.38]}, "next_atom_beyond_those_A": 2.79, "Voronoi_volume_A3": 9.4, "Bader_charge_e": -1.18}, "top_over_its_two_ends_eV": {"r²SCAN": [0.86, 0.8]}, "top_over_the_lowest_form_eV": {"r²SCAN": 1.03}}], "lowest_route_along_[100]": {"hops_in_a_repeat": 4, "repeat_A": {"[100]": 5.11, "[01-1]": 0.0}, "highest_hop": 5, "migration_barrier_eV": {"r²SCAN": 1.03, "PBEsol": 1.02, "RPBE": 0.92}}, "lowest_route_along_[01-1]": {"hops_in_a_repeat": 6, "repeat_A": {"[100]": 0.0, "[01-1]": 6.5}, "highest_hop": 4, "migration_barrier_eV": {"r²SCAN": 0.56, "PBEsol": 0.5, "RPBE": 0.52}}}], "result": {"in the perfect crystal": {"migration_barrier_eV": {"r²SCAN": 0.95, "PBEsol": 1.0, "RPBE": 0.79}}, "along [100]": {"migration_barrier_eV": {"r²SCAN": 1.03, "PBEsol": 1.02, "RPBE": 0.92}}, "along [01-1]": {"migration_barrier_eV": {"r²SCAN": 0.56, "PBEsol": 0.5, "RPBE": 0.52}}, "segregation_energy_eV_negative_if_bound": {"r²SCAN": -0.5, "PBEsol": -0.36, "RPBE": -0.46}, "easiest_top_over_the_lowest_state_in_the_perfect_crystal_eV": {"r²SCAN": 0.06, "PBEsol": 0.14, "RPBE": 0.07}, "easiest_direction_less_the_perfect_crystal_eV": {"r²SCAN": -0.39, "PBEsol": -0.49, "RPBE": -0.26}, "agreement": "The methods agree on the sign. In r²SCAN, PBEsol and RPBE the migration barrier is lower along the boundary. They span 0.23 eV, or 47% of the largest.", "with_the_segregation_energy_counted": {"about": "That difference plus the segregation energy is the change in the activation energy of the flux that this defect carries, while it's dilute and in equilibrium with the perfect crystal. A strongly bound one soon fills its sites, and then gains less. Another defect may carry more.", "easiest_direction_less_the_perfect_crystal_eV": {"r²SCAN": -0.89, "PBEsol": -0.86, "RPBE": -0.72}, "agreement": "The methods agree on the sign. In r²SCAN, PBEsol and RPBE that flux has a lower activation energy along the boundary. They span 0.17 eV, or 19% of the largest."}, "log10_rates": {"about": "The common logarithm of (kT/h) exp(−E/kT), per second, with that migration barrier as E. The prefactor is assumed, and entropies and correlation are left out, so it may be off by a few powers of ten. It's for a defect that is already there.", "at_100_C": {"easiest direction": {"r²SCAN": 5.3, "PBEsol": 6.1, "RPBE": 5.9, "spread": 0.8}, "perfect crystal": {"r²SCAN": 0.1, "PBEsol": -0.6, "RPBE": 2.2, "spread": 2.8}}, "at_400_C": {"easiest direction": {"r²SCAN": 9.0, "PBEsol": 9.4, "RPBE": 9.3, "spread": 0.4}, "perfect crystal": {"r²SCAN": 6.0, "PBEsol": 5.7, "RPBE": 7.2, "spread": 1.5}}}}, "structures": {"of": "B as an interstitial, at the boundary, relaxed in r²SCAN", "cell_A": [[5.111, 6.4961, 0.0], [-5.111, 6.4961, 0.0], [0.0, 0.0, 28.746]], "boundary_at_z_A": 14.37, "symbols": "Ni Ni Ni Ni Si Si Si Si Si Si Si Si Ni Ni Ni Ni Si Si Si Si Si Si Si Si Ni Ni Ni Ni Si Si Si Si Ni Ni Ni Ni Si Si Si Si Ni Ni Ni Ni Si Si Si Si Ni Ni Ni Ni Si Si Si Si Ni Ni Ni Ni Si Si Si Si Ni Ni Ni Ni Si Si Si Si Ni Ni Ni Ni Si Si Si Si Ni Ni Ni Ni Si Si Si Si Ni Ni Ni Ni Ni Ni Ni Ni Si Si Si Si Ni Ni Ni Ni Si Si Si Si Ni Ni Ni Ni Si Si Si Si Ni Ni Ni Ni Si Si Si Si Ni Ni Ni Ni Si Si Si Si Ni Ni Ni Ni Si Si Si Si Ni Ni Ni Ni Si Si Si Si Ni Ni Ni Ni Si Si Si Si Ni Ni Ni Ni B", "lowest_form_A": [[1.28, 5.98, 0.0], [3.83, 2.73, 0.0], [3.83, 5.33, 0.0], [1.28, 2.09, 0.0], [4.71, 0.76, 0.95], [0.4, 4.01, 0.95], [2.26, 5.54, 1.96], [2.85, 2.29, 1.96], [4.82, 2.29, 26.79], [0.29, 5.54, 26.79], [2.96, 0.76, 27.8], [2.15, 4.01, 27.8], [1.28, 12.48, 0.0], [3.83, 9.23, 0.0], [3.83, 11.83, 0.0], [1.28, 8.58, 0.0], [4.71, 7.26, 0.95], [0.4, 10.51, 0.95], [2.26, 12.04, 1.96], [2.85, 8.79, 1.96], [4.82, 8.79, 26.79], [0.29, 12.04, 26.79], [2.96, 7.26, 27.8], [2.15, 10.51, 27.8], [1.22, 0.96, 2.67], [3.9, 4.21, 2.68], [3.8, 0.42, 3.06], [1.32, 3.66, 3.06], [0.35, 5.59, 3.83], [4.77, 2.34, 3.82], [2.93, 3.98, 4.77], [2.19, 0.74, 4.78], [3.88, 5.93, 5.56], [1.25, 2.69, 5.57], [3.81, 2.09, 5.9], [1.33, 5.34, 5.9], [4.76, 4.04, 6.66], [0.38, 0.79, 6.68], [2.95, 5.67, 7.63], [2.21, 2.42, 7.63], [1.27, 4.36, 8.39], [3.9, 1.13, 8.38], [1.32, 0.55, 8.77], [3.83, 3.78, 8.74], [4.77, 5.73, 9.57], [0.36, 2.49, 9.55], [2.3, 4.13, 10.45], [2.96, 0.85, 10.47], [1.29, 6.1, 11.24], [3.9, 2.78, 11.3], [3.81, 5.51, 11.67], [1.4, 2.2, 11.59], [0.58, 4.21, 12.17], [4.8, 0.87, 12.43], [2.14, 5.73, 13.42], [2.95, 2.47, 13.41], [3.82, 0.53, 14.44], [1.19, 3.79, 14.31], [1.29, 1.08, 14.2], [3.8, 4.39, 14.38], [0.37, 5.71, 15.4], [4.66, 2.48, 15.38], [2.8, 0.92, 16.38], [2.21, 4.13, 16.32], [3.84, 5.49, 17.09], [1.21, 2.22, 17.23], [1.29, 6.04, 17.49], [3.75, 2.8, 17.49], [4.72, 0.86, 18.26], [0.34, 4.12, 18.27], [2.18, 2.5, 19.27], [2.9, 5.73, 19.2], [1.2, 0.55, 20.0], [3.86, 3.79, 20.01], [1.3, 4.39, 20.35], [3.78, 1.13, 20.35], [0.33, 2.44, 21.11], [4.73, 5.68, 21.11], [2.17, 0.8, 22.07], [2.9, 4.05, 22.08], [3.86, 2.1, 22.85], [1.23, 5.35, 22.85], [3.79, 5.94, 23.19], [1.3, 2.69, 23.18], [0.36, 0.74, 23.98], [4.73, 3.98, 23.97], [2.89, 2.34, 24.92], [2.2, 5.59, 24.92], [3.87, 0.42, 25.68], [1.23, 3.66, 25.68], [1.34, 0.96, 26.07], [3.77, 4.21, 26.07], [1.22, 7.46, 2.68], [3.9, 10.71, 2.67], [3.8, 6.91, 3.06], [1.32, 10.16, 3.06], [0.35, 12.09, 3.82], [4.77, 8.84, 3.82], [2.94, 10.48, 4.77], [2.19, 7.23, 4.77], [3.88, 12.43, 5.57], [1.26, 9.18, 5.57], [3.81, 8.59, 5.9], [1.33, 11.84, 5.89], [4.75, 10.54, 6.68], [0.39, 7.3, 6.67], [2.92, 12.18, 7.64], [2.22, 8.93, 7.64], [1.24, 10.86, 8.4], [3.9, 7.61, 8.41], [1.36, 7.04, 8.74], [3.81, 10.29, 8.78], [4.79, 12.25, 9.47], [0.37, 8.96, 9.55], [2.16, 10.59, 10.48], [2.96, 7.41, 10.51], [1.27, 12.54, 11.31], [3.88, 9.33, 11.37], [3.82, 11.94, 11.5], [1.32, 8.73, 11.65], [0.32, 10.66, 12.44], [4.84, 7.42, 12.39], [2.32, 12.11, 13.4], [2.9, 8.88, 13.49], [3.84, 6.97, 14.37], [1.25, 10.22, 14.43], [1.24, 7.61, 14.43], [3.77, 10.76, 14.9], [0.4, 12.2, 15.33], [4.86, 8.81, 15.41], [2.81, 7.4, 16.34], [2.11, 10.69, 16.48], [3.85, 11.98, 17.15], [1.17, 8.72, 17.12], [1.26, 12.56, 17.5], [3.78, 9.32, 17.4], [4.69, 7.38, 18.24], [0.3, 10.62, 18.27], [2.19, 8.98, 19.18], [2.89, 12.24, 19.22], [1.22, 7.04, 19.99], [3.85, 10.29, 19.98], [1.29, 10.87, 20.34], [3.77, 7.62, 20.34], [0.35, 8.92, 21.11], [4.73, 12.17, 21.11], [2.18, 7.29, 22.07], [2.91, 10.54, 22.07], [3.86, 8.59, 22.85], [1.23, 11.85, 22.84], [3.78, 12.43, 23.18], [1.31, 9.18, 23.18], [0.36, 7.23, 23.97], [4.73, 10.48, 23.97], [2.9, 8.84, 24.92], [2.2, 12.09, 24.92], [3.87, 6.91, 25.69], [1.24, 10.16, 25.68], [1.33, 7.46, 26.07], [3.77, 10.71, 26.07], [-1.24, 4.13, 13.0]], "top_of_the_easiest_route_A": [[1.28, 5.98, 0.0], [3.83, 2.73, 0.0], [3.83, 5.33, 0.0], [1.28, 2.09, 0.0], [4.71, 0.76, 0.95], [0.4, 4.01, 0.95], [2.26, 5.54, 1.96], [2.85, 2.29, 1.96], [4.82, 2.29, 26.79], [0.29, 5.54, 26.79], [2.96, 0.76, 27.8], [2.15, 4.01, 27.8], [1.28, 12.48, 0.0], [3.83, 9.23, 0.0], [3.83, 11.83, 0.0], [1.28, 8.58, 0.0], [4.71, 7.26, 0.95], [0.4, 10.51, 0.95], [2.26, 12.04, 1.96], [2.85, 8.79, 1.96], [4.82, 8.79, 26.79], [0.29, 12.04, 26.79], [2.96, 7.26, 27.8], [2.15, 10.51, 27.8], [1.22, 0.96, 2.68], [3.9, 4.21, 2.68], [3.8, 0.42, 3.06], [1.32, 3.66, 3.06], [0.35, 5.59, 3.83], [4.77, 2.35, 3.83], [2.93, 3.99, 4.78], [2.19, 0.74, 4.78], [3.88, 5.94, 5.56], [1.25, 2.69, 5.57], [3.8, 2.1, 5.9], [1.33, 5.35, 5.9], [4.76, 4.05, 6.68], [0.37, 0.81, 6.68], [2.93, 5.69, 7.64], [2.2, 2.44, 7.64], [1.26, 4.38, 8.4], [3.89, 1.14, 8.39], [1.33, 0.56, 8.75], [3.81, 3.8, 8.75], [4.75, 5.75, 9.55], [0.38, 2.5, 9.55], [2.24, 4.16, 10.49], [2.94, 0.9, 10.48], [1.27, 6.08, 11.27], [3.9, 2.83, 11.29], [3.81, 5.52, 11.66], [1.37, 2.27, 11.62], [0.38, 4.21, 12.31], [4.82, 0.94, 12.39], [2.17, 5.74, 13.4], [2.96, 2.5, 13.4], [3.8, 0.51, 14.36], [1.29, 3.78, 14.36], [1.27, 1.16, 14.35], [3.86, 4.41, 14.37], [0.36, 5.68, 15.32], [4.75, 2.51, 15.33], [2.9, 1.0, 16.38], [2.25, 4.18, 16.34], [3.89, 5.49, 17.1], [1.21, 2.25, 17.08], [1.29, 6.05, 17.44], [3.79, 2.81, 17.47], [4.72, 0.85, 18.27], [0.35, 4.12, 18.24], [2.17, 2.48, 19.19], [2.9, 5.73, 19.18], [1.22, 0.54, 20.01], [3.85, 3.78, 19.99], [1.31, 4.37, 20.32], [3.78, 1.13, 20.35], [0.35, 2.42, 21.11], [4.73, 5.66, 21.11], [2.18, 0.8, 22.08], [2.91, 4.04, 22.07], [3.86, 2.09, 22.85], [1.23, 5.34, 22.85], [3.79, 5.93, 23.18], [1.31, 2.68, 23.18], [0.36, 0.73, 23.97], [4.74, 3.98, 23.97], [2.9, 2.34, 24.92], [2.21, 5.59, 24.92], [3.87, 0.41, 25.68], [1.24, 3.66, 25.68], [1.34, 0.96, 26.07], [3.77, 4.21, 26.07], [1.22, 7.46, 2.68], [3.9, 10.71, 2.67], [3.8, 6.91, 3.06], [1.32, 10.16, 3.06], [0.35, 12.09, 3.83], [4.77, 8.84, 3.83], [2.93, 10.49, 4.77], [2.19, 7.24, 4.77], [3.88, 12.44, 5.57], [1.25, 9.19, 5.57], [3.8, 8.6, 5.9], [1.32, 11.85, 5.9], [4.75, 10.55, 6.68], [0.38, 7.3, 6.67], [2.93, 12.18, 7.64], [2.21, 8.94, 7.64], [1.24, 10.89, 8.41], [3.89, 7.64, 8.42], [1.34, 7.05, 8.75], [3.81, 10.3, 8.76], [4.77, 12.25, 9.52], [0.37, 8.99, 9.52], [2.2, 10.62, 10.49], [2.94, 7.39, 10.51], [1.25, 12.57, 11.22], [3.88, 9.33, 11.3], [3.8, 12.0, 11.59], [1.34, 8.74, 11.6], [0.33, 10.67, 12.44], [4.85, 7.45, 12.39], [2.18, 12.26, 13.25], [2.89, 8.93, 13.38], [3.84, 7.02, 14.35], [1.38, 10.39, 14.46], [1.28, 7.65, 14.44], [3.91, 10.88, 14.03], [0.35, 12.28, 15.35], [4.69, 9.02, 15.29], [2.86, 7.41, 16.34], [2.18, 10.56, 16.6], [3.83, 11.99, 17.16], [1.19, 8.67, 17.14], [1.3, 12.58, 17.46], [3.81, 9.27, 17.47], [4.75, 7.36, 18.26], [0.32, 10.63, 18.27], [2.19, 8.97, 19.22], [2.9, 12.23, 19.25], [1.23, 7.03, 19.98], [3.87, 10.28, 20.0], [1.3, 10.85, 20.35], [3.78, 7.61, 20.33], [0.35, 8.91, 21.11], [4.75, 12.17, 21.11], [2.18, 7.29, 22.07], [2.92, 10.54, 22.07], [3.86, 8.59, 22.84], [1.23, 11.84, 22.84], [3.79, 12.42, 23.18], [1.31, 9.18, 23.18], [0.37, 7.23, 23.97], [4.74, 10.48, 23.97], [2.9, 8.84, 24.92], [2.21, 12.09, 24.92], [3.87, 6.91, 25.68], [1.24, 10.16, 25.68], [1.34, 7.46, 26.07], [3.77, 10.71, 26.07], [-2.33, 5.52, 15.32]]}, "run_times": ["search for forms and paths on the learned potential PET-MAD (161 atoms): 1,522 s on 16 vCPUs (AMD EPYC).", "r²SCAN relaxations of forms, paths and saddles in the DFT code, 15 runs (97 to 161 atoms): 149 to 968 s each on 8 vCPUs (AMD EPYC, AMD EPYC 9755, Intel Xeon 6975P-C).", "search for forms and paths on the learned potential PET-MAD, 8 runs (97 to 161 atoms): 2 to 695 s each on 8 vCPUs (AMD EPYC, Intel Xeon).", "r²SCAN single point, with a search for lower electronic states, in the DFT code, 9 runs (161 atoms): 43 to 55 s each on one H100.", "PBEsol stresses of the perfect crystal, for its lattice, in the DFT code (8 atoms): 54 s on 16 vCPUs (AMD EPYC).", "PBEsol single point, with a search for lower electronic states, in the DFT code, 4 runs (161 atoms): 21 to 24 s each on one H100.", "RPBE stresses of the perfect crystal, for its lattice, in the DFT code (8 atoms): 49 s on 16 vCPUs (AMD EPYC).", "RPBE single point, with a search for lower electronic states, in the DFT code, 5 runs (160 to 161 atoms): 20 to 31 s each on one H100.", "r²SCAN single point, with a search for lower electronic states, in the DFT code (160 atoms): 42 s on one H200.", "PBEsol single point, with a search for lower electronic states, in the DFT code (160 atoms): 29 s on one H200.", "r²SCAN single point, with a search for lower electronic states, in the DFT code, 5 runs (96 to 97 atoms): 411 to 581 s each on 8 vCPUs (AMD EPYC, AMD EPYC 9755).", "PBEsol single point, with a search for lower electronic states, in the DFT code, 3 runs (96 to 97 atoms): 172 to 224 s each on 8 vCPUs (AMD EPYC, AMD EPYC 9755).", "RPBE single point, with a search for lower electronic states, in the DFT code, 3 runs (96 to 97 atoms): 156 to 246 s each on 8 vCPUs (AMD EPYC, AMD EPYC 9755)."]}